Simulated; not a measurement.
{"formula": "Sr2Tc2Ge2N", "space_group": "C2/m", "property": "plasma frequency and Fermi velocity", "method": {"name": "r²SCAN", "program": "The DFT code and BoltzTraP2 26.3.1", "known_error": "In our tests on 28 metals, its plasma frequencies missed the measured ones by 13% in the median and were mostly too high, most of all in the magnets Fe and FeSn, at 1.7 and 2.6 times the measured."}, "notes": ["BoltzTraP2 interpolated the bands from 418 irreducible k-points. The sums over the Fermi surface are at 300 K, without spin–orbit coupling. The plasma frequency is Drude's, unscreened. All electrons are taken to have one mean free path λ, which isn't calculated. Correlations that make electrons heavier are left out."], "structure": {"cell": {"a": 11.408, "b": 4.014, "c": 7.49, "beta": 124.05}, "sites": [["Sr", "4i", 0.4382, 0, 0.6932], ["Tc", "4i", 0.1856, 0, 0.0658], ["Ge", "4i", 0.1775, 0, 0.7271], ["N", "2a", 0, 0, 0]], "relaxed_in": "r²SCAN", "starting_structure": "a guess, made by putting other elements into another crystal's structure, and relaxing or resizing it with learned potentials"}, "values": {"plasma_frequency_eV": 2.86, "rms_fermi_velocity_1e5_m_per_s": 3.83, "resistivity_times_mean_free_path_1e-16_ohm_m2": 24.1, "lowest_plasma_frequency_eV": 1.85, "highest_plasma_frequency_eV": 3.95, "resistivity_times_mean_free_path_along_best_axis_1e-16_ohm_m2": 13.4, "resistivity_times_mean_free_path_along_worst_axis_1e-16_ohm_m2": 54.5}, "ground_state": {"method": "r²SCAN", "program": "dft", "energy_above_hull_meV_per_atom": 0, "magnetic_order": "none"}, "notes_on_the_results": {"notes": ["The plasma frequency is 3.95 eV along b, 2.34 at 23° from the normal to the ab plane and 1.85 at 2° from [10−1], with a root mean square of 2.86. On their own k-mesh, these sums have 0.43 states per eV and atom at the Fermi level.", "The resistivity times λ is 13.4 × 10⁻¹⁶ Ω m² along b, 32.1 at 23° from the normal to the ab plane and 54.5 along [10−1], with a harmonic mean of 24.1."]}, "run_times": {"this_property": ["r²SCAN single point with band energies, 3 runs (7 atoms, 320 k-points): from 17 s (bands at 148 k-points) to 22 s (bands at 418 k-points) on 16 vCPUs (Intel Xeon), summing to 57 s.", "BoltzTraP2, band interpolation and Boltzmann transport, 2 runs (7 atoms, 4 bands): 2 s (148 irreducible k-points) and 3 s (418 irreducible k-points) on 4 vCPUs (AMD EPYC).", "Together these used 16 vCPU-minutes."]}}